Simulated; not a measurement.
{"material": "P-3m1 Mg₃Sb₂(0001) on F-43m CdTe(111)B", "family": "junctions of semiconductors and insulators", "design": {"substrate": "CdTe", "film": "Mg3Sb2", "fit": 1}, "method": "One abrupt interface between two stoichiometric slabs in vacuum, at 0 K, with the film strained to the substrate. Indices are on the axes of each space group's standard setting. Each crystal was relaxed beforehand in r²SCAN+rVV10 in VASP. The learned potential PET-MAD ranked its faces and endings, and with D3 chose the arrangement, and but for magnetic metals and some other magnets set the film's thinning and inner displacements and each slab's far face, which DFT holds as they are. r²SCAN+rVV10 in our DFT code (PAW, 480 eV, dipole correction) relaxed up to 6 Å on each side of the interface, and the same atoms of each slab alone, for up to three pairs of endings. The values are those of the pair with the highest work of separation less the cost of its two cuts, which is the potential's less what the bare slabs gain in DFT. Band edges are those of the unstrained bulk crystals in HSE06, plus any spin–orbit shift from r²SCAN in VASP, lined up by the atoms' potentials in each slab's middle, and followed to the interface along any field there.", "check_against_measurements": {"summary": "The valence offsets were compared with published measurements on 103 pairs, whatever face was measured, and the conduction offsets on 40, many of them derived from measured gaps. They were 0.91 and 0.93 eV off (root mean square). Half of the valence offsets were within 0.38 eV, but 19 missed by over 1 eV, and the worst by 3.9 eV. Sorted afterwards, those with a face that is said to be made neutral by a partly filled plane, or with a warning of a field, did no better than predicting no change, and those with a gap of over 6 eV were about 1.2 eV off. The work and the dipole are unchecked. About a fifth of the library was added after this comparison: most of its magnets, ordered alloys and semimetals, every crystal of over 24 atoms, and those with Pr, Nd or a noble gas.", "properties": {"valence offset": {"bar": "missed, with a mean error in a change of 0.92 eV, against a bar of 0.35 and 1.76 for predicting no change", "least_change_taken_as_resolved": "0.95 eV"}, "conduction offset": {"bar": "missed, with a mean error in a change of 0.70 eV, against a bar of 0.35 and 1.42 for predicting no change", "least_change_taken_as_resolved": "0.95 eV"}}}, "known_limit": "Our DFT code often warns that a k-mesh, which is shifted off Γ, lacks the crystal's symmetry. For 107 bulk crystals with that warning, the HSE06 gaps were within 0.1 eV of VASP's. Its effect on the slabs is untested.", "warnings": ["Nothing tests how far the two crystals would react in time, or whether this interface could be grown. Other faces, endings or oxygen contents can give very different values."], "caution": "Some of these results are doubtful; see the notes after them.", "substrate": {"formula": "CdTe", "space_group": "F-43m", "lattice_lengths_A": [6.527, 6.527, 6.527], "face": "(111)B", "cells_in_the_ending": 4, "outer_planes_before_relaxing": "Cd, Te₄ at 2.8 Å", "on_the_relaxed_bare_face": "each element's outermost atom lies at a depth of 0.0 Å for Cd and 0.8 Å for Te", "hse06_gap_eV": 1.29, "r2scan_rvv10_gap_without_spin_orbit_coupling_eV": 1.17, "spin_orbit_coupling_included": true, "bare_ionisation_energy_eV": 5.24, "bare_electron_affinity_eV": 3.95}, "film": {"formula": "Mg3Sb2", "space_group": "P-3m1", "lattice_lengths_A": [4.559, 4.559, 7.203], "face": "(0001)", "cells_in_the_ending": 1, "outer_planes_before_relaxing": "Mg, Sb at 1.0 Å, Mg at 2.6 Å", "on_the_relaxed_bare_face": "each element's outermost atom lies at a depth of 0.0 Å for Mg and 0.6 Å for Sb", "note": "The lattice lengths are the unstrained crystal's, and the bare levels the strained film's.", "hse06_gap_eV": 0.52, "r2scan_rvv10_gap_without_spin_orbit_coupling_eV": 0.54, "spin_orbit_coupling_included": true, "bare_ionisation_energy_eV": 3.75, "bare_electron_affinity_eV": 3.23}, "fit": "4 cells of Mg₃Sb₂(0001) on 4 of CdTe(111)B, with [2-1-10] along [10-1], in 73.8 Å² and 128 atoms; the film is strained by +1.2% and +1.2% in the plane and −0.7% along its normal", "values": {"valence_offset_eV": 0.67, "conduction_offset_eV": -0.11, "work_of_separation_J_per_m2": 0.99, "shortest_distance_across_A": 2.77, "interface_dipole_eV": -0.82, "alignment": "between types I and II, as the two conduction edges are nearly level"}, "standard_errors": {}, "definitions": {"valence_offset_eV": "The film's valence edge less the substrate's.", "conduction_offset_eV": "The film's conduction edge less the substrate's.", "work_of_separation_J_per_m2": "The energy to part the interface into two relaxed slabs, with the film still strained.", "shortest_distance_across_A": "The shortest distance between an atom of the substrate and one of the film.", "interface_dipole_eV": "How far joining raises the film's levels against the substrate's, from where a common vacuum level puts them."}, "search": ["the learned potential PET-MAD, with D3's dispersion, relaxed 32 placings of 2 pairs of endings, and has a work of separation of 1.03 J/m² for this one", "CdTe(111)B is made neutral by a partly filled outer plane, and ends, before relaxing and in 4 cells of its face, in Cd, Te₄ at 2.8 Å", "Mg₃Sb₂ ends, before relaxing and in one cell of its face, in Mg, Sb at 1.0 Å, Mg at 2.6 Å"], "other_endings": ["in the same DFT with CdTe ending in Te₃, Cd₄ at 0.9 Å, which ranks 0.66 J/m² behind: valence offset +0.18 eV, conduction offset −0.60 eV, dipole −2.03 eV and work of separation 0.45 J/m², with a bare ionisation energy of 5.96 eV for CdTe and Mg–Te nearest across (its joined cell's furthest atom, of Cd, moved 1.19 Å; less sure, for a field in a slab and next to no gap in the joined cell)"], "bonding": "shortest distance across 2.77 Å (Mg–Te, the film's atom first); contacts within 1.17 times their covalent radii and 0.7 Å of both atoms' shortest: Mg–Te 4.1 per nm² at 2.77–2.84 Å, Mg–Cd 1.4 per nm² at 2.90 Å, Sb–Cd 4.1 per nm² at 2.97–3.04 Å", "structure": {"cell_A": [[9.23, 0.0, 0.0], [4.615, 7.994, 0.0], [0.0, 0.0, 64.0]], "symbols": "Cd Cd Cd Te Te Te Te Cd Cd Cd Cd Te Te Te Te Cd Cd Cd Cd Te Te Te Te Cd Cd Cd Cd Te Te Te Te Cd Cd Cd Cd Te Te Te Te Cd Cd Cd Cd Te Te Te Te Cd Mg Sb Mg Sb Mg Mg Sb Mg Sb Mg Mg Sb Mg Sb Mg Mg Sb Mg Sb Mg Mg Sb Mg Sb Mg Mg Sb Mg Sb Mg Mg Sb Mg Sb Mg Mg Sb Mg Sb Mg Mg Sb Mg Sb Mg Mg Sb Mg Sb Mg Mg Sb Mg Sb Mg Mg Sb Mg Sb Mg Mg Sb Mg Sb Mg Mg Sb Mg Sb Mg Mg Sb Mg Sb Mg Mg Sb Mg Sb Mg", "substrate_atoms": 48, "positions_from_the_learned_potential_A": [[13.67, 7.9, 7.65], [11.54, 4.22, 7.65], [9.43, 7.89, 7.65], [2.32, 1.34, 7.7], [4.87, 5.19, 7.67], [6.93, 1.64, 7.67], [8.97, 5.19, 7.66], [2.31, 1.33, 10.54], [4.63, 5.32, 10.49], [6.92, 1.35, 10.49], [9.22, 5.32, 10.49], [4.62, 2.66, 11.46], [6.92, 6.66, 11.46], [9.23, 2.66, 11.46], [11.54, 6.66, 11.46], [4.62, 2.66, 14.29], [6.92, 6.66, 14.29], [9.23, 2.66, 14.29], [11.54, 6.66, 14.29], [6.92, 4.0, 15.23], [4.62, -0.0, 15.23], [2.31, 4.0, 15.23], [0.0, 0.0, 15.23], [6.92, 4.0, 18.06], [4.62, -0.0, 18.06], [2.31, 4.0, 18.06], [0.0, 0.0, 18.06], [9.23, 5.33, 19.0], [6.92, 1.33, 19.0], [4.62, 5.33, 19.0], [2.31, 1.33, 19.0], [9.23, 5.33, 21.83], [6.92, 1.33, 21.83], [4.62, 5.33, 21.83], [2.31, 1.33, 21.83], [11.54, 6.66, 22.8], [9.24, 2.65, 22.74], [6.92, 6.67, 22.77], [4.61, 2.65, 22.73], [11.54, 6.64, 25.62], [9.31, 2.54, 25.56], [6.92, 6.71, 25.59], [4.58, 2.55, 25.54], [4.6, 7.94, 26.68], [2.33, 3.94, 26.5], [9.23, 7.95, 26.65], [6.94, 3.95, 26.21], [6.88, 4.03, 28.93], [2.26, 2.89, 56.35], [4.57, 1.56, 55.7], [2.27, 0.23, 53.96], [2.26, 2.9, 52.39], [4.57, 1.56, 51.41], [2.26, 2.9, 49.48], [4.57, 1.56, 48.5], [2.26, 0.23, 46.87], [2.26, 2.9, 45.24], [4.57, 1.56, 44.26], [2.26, 2.9, 42.33], [4.57, 1.56, 41.34], [2.26, 0.23, 39.71], [2.26, 2.9, 38.08], [4.57, 1.56, 37.1], [2.26, 2.9, 35.17], [4.56, 1.57, 34.26], [2.24, 0.23, 33.07], [2.22, 1.34, 30.48], [4.63, 0.11, 29.46], [6.87, 2.89, 56.35], [9.18, 1.56, 55.7], [6.88, 0.23, 53.96], [6.87, 2.9, 52.39], [9.18, 1.56, 51.41], [6.87, 2.9, 49.48], [9.18, 1.56, 48.5], [6.87, 0.23, 46.87], [6.87, 2.9, 45.24], [9.18, 1.56, 44.26], [6.87, 2.9, 42.33], [9.18, 1.56, 41.34], [6.87, 0.23, 39.71], [6.87, 2.9, 38.08], [9.18, 1.56, 37.1], [6.87, 2.9, 35.17], [9.16, 1.59, 34.2], [11.51, 6.79, 31.68], [6.93, 1.51, 30.58], [9.18, 0.02, 29.49], [9.18, 6.89, 56.35], [11.49, 5.56, 55.7], [9.19, 4.22, 53.96], [9.18, 6.89, 52.39], [11.49, 5.56, 51.41], [9.18, 6.89, 49.48], [11.49, 5.56, 48.5], [9.18, 4.23, 46.87], [9.18, 6.89, 45.24], [11.49, 5.56, 44.26], [9.18, 6.89, 42.33], [11.49, 5.56, 41.34], [9.18, 4.23, 39.71], [9.18, 6.89, 38.08], [11.49, 5.56, 37.1], [9.18, 6.89, 35.17], [11.47, 5.54, 34.2], [10.23, 3.47, 32.26], [9.28, 5.32, 30.3], [2.33, 3.96, 29.26], [4.56, 6.89, 56.35], [6.87, 5.56, 55.7], [4.58, 4.22, 53.96], [4.57, 6.89, 52.39], [6.87, 5.56, 51.41], [4.57, 6.89, 49.48], [6.87, 5.56, 48.5], [4.57, 4.23, 46.87], [4.57, 6.89, 45.24], [6.87, 5.56, 44.26], [4.57, 6.89, 42.33], [6.87, 5.56, 41.34], [4.57, 4.23, 39.71], [4.57, 6.89, 38.08], [6.87, 5.56, 37.1], [4.57, 6.89, 35.17], [6.87, 5.61, 34.26], [4.48, 2.57, 31.61], [4.61, 5.24, 30.44], [7.04, 4.42, 31.78]], "relaxed_positions_A": [[13.67, 7.9, 7.65], [11.54, 4.22, 7.65], [9.43, 7.89, 7.65], [2.32, 1.34, 7.7], [4.87, 5.19, 7.67], [6.93, 1.64, 7.67], [8.97, 5.19, 7.66], [2.31, 1.33, 10.54], [4.63, 5.32, 10.49], [6.92, 1.35, 10.49], [9.22, 5.32, 10.49], [4.62, 2.66, 11.46], [6.92, 6.66, 11.46], [9.23, 2.66, 11.46], [11.54, 6.66, 11.46], [4.62, 2.66, 14.29], [6.92, 6.66, 14.29], [9.23, 2.66, 14.29], [11.54, 6.66, 14.29], [6.92, 4.0, 15.23], [4.62, 0.0, 15.23], [2.31, 4.0, 15.23], [0.0, 0.0, 15.23], [6.92, 4.0, 18.06], [4.62, 0.0, 18.06], [2.31, 4.0, 18.06], [0.0, 0.0, 18.06], [9.23, 5.33, 19.0], [6.92, 1.33, 19.0], [4.62, 5.33, 19.0], [2.31, 1.33, 19.0], [9.23, 5.33, 21.83], [6.92, 1.33, 21.83], [4.62, 5.33, 21.83], [2.31, 1.33, 21.83], [11.54, 6.66, 22.79], [9.24, 2.65, 22.74], [6.92, 6.67, 22.76], [4.61, 2.65, 22.73], [11.53, 6.65, 25.62], [9.3, 2.55, 25.56], [6.92, 6.73, 25.59], [4.58, 2.55, 25.55], [4.6, 7.95, 26.67], [2.32, 3.95, 26.48], [9.23, 7.96, 26.65], [6.94, 3.97, 26.21], [6.91, 4.0, 28.94], [2.26, 2.9, 56.38], [4.57, 1.57, 55.73], [2.27, 0.24, 53.99], [2.26, 2.91, 52.42], [4.57, 1.58, 51.44], [2.26, 2.91, 49.51], [4.57, 1.58, 48.53], [2.26, 0.24, 46.9], [2.26, 2.91, 45.27], [4.57, 1.58, 44.28], [2.26, 2.91, 42.35], [4.57, 1.58, 41.37], [2.26, 0.24, 39.74], [2.26, 2.91, 38.11], [4.57, 1.58, 37.13], [2.26, 2.91, 35.2], [4.56, 1.58, 34.27], [2.25, 0.26, 33.1], [2.22, 1.35, 30.49], [4.62, 0.11, 29.48], [6.87, 2.9, 56.38], [9.18, 1.57, 55.73], [6.89, 0.24, 53.99], [6.88, 2.91, 52.42], [9.18, 1.58, 51.44], [6.88, 2.91, 49.51], [9.18, 1.58, 48.53], [6.88, 0.24, 46.9], [6.88, 2.91, 45.27], [9.18, 1.58, 44.28], [6.88, 2.91, 42.35], [9.18, 1.58, 41.37], [6.88, 0.24, 39.74], [6.88, 2.91, 38.11], [9.18, 1.58, 37.13], [6.88, 2.91, 35.2], [9.16, 1.59, 34.22], [11.55, 6.77, 31.68], [6.93, 1.51, 30.55], [9.18, 0.03, 29.5], [9.18, 6.9, 56.38], [11.49, 5.57, 55.73], [9.19, 4.24, 53.99], [9.18, 6.91, 52.42], [11.49, 5.57, 51.44], [9.18, 6.91, 49.51], [11.49, 5.57, 48.53], [9.18, 4.24, 46.9], [9.18, 6.91, 45.27], [11.49, 5.57, 44.28], [9.18, 6.91, 42.35], [11.49, 5.57, 41.37], [9.18, 4.24, 39.74], [9.18, 6.91, 38.11], [11.49, 5.57, 37.13], [9.18, 6.91, 35.2], [11.47, 5.55, 34.21], [10.25, 3.48, 32.29], [9.29, 5.31, 30.29], [2.34, 3.95, 29.25], [4.57, 6.9, 56.38], [6.88, 5.57, 55.73], [4.58, 4.24, 53.99], [4.57, 6.91, 52.42], [6.88, 5.57, 51.44], [4.57, 6.91, 49.51], [6.88, 5.57, 48.53], [4.57, 4.24, 46.9], [4.57, 6.91, 45.27], [6.88, 5.57, 44.28], [4.57, 6.91, 42.35], [6.88, 5.57, 41.37], [4.57, 4.24, 39.74], [4.57, 6.91, 38.11], [6.88, 5.57, 37.13], [4.57, 6.91, 35.2], [6.87, 5.62, 34.29], [4.49, 2.58, 31.62], [4.61, 5.24, 30.4], [7.04, 4.45, 31.8]], "largest_force_eV_per_A": 0.025}, "notes_on_the_results": {"warnings": ["CdTe's bare levels, and so the dipole, are those of its partly filled plane, and may be far from a real surface's. So may the line-up, where the crystals hardly bond.", "The joined cell has rearranged, moving an atom of Mg in Mg₃Sb₂ by 2.1 Å, and another search could end elsewhere.", "Alone, the slab of CdTe has rearranged, moving an atom of Cd by 3.2 Å. Its bare levels are that slab's, and the work is measured against it."]}, "run_times": ["structure search with the learned potential PET-MAD and D3 (128 atoms): 286 s on 16 vCPUs (AMD EPYC).", "r²SCAN+rVV10 potentials and edges of a bulk crystal in our DFT code, 2 runs (2 to 5 atoms): 4 to 9 s each on 16 vCPUs (AMD EPYC).", "HSE06 band edges of a bulk crystal in our DFT code, 2 runs (2 to 5 atoms): 8 to 9 s each on 16 vCPUs (AMD EPYC).", "r²SCAN+rVV10 relaxation of a slab in our DFT code, 5 runs (48 to 128 atoms): 59 to 268 s each on 16 vCPUs (AMD EPYC).", "r²SCAN+rVV10 single point of a slab in our DFT code, 5 runs (48 to 128 atoms): 93 to 794 s each on 16 vCPUs (AMD EPYC, Intel Xeon)."]}